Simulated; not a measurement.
{"material": "Fddd TiGe₂(111) on Pnma BaCu₂S₂(001)", "family": "metals on semiconductors and insulators", "design": {"substrate": "BaCu2S2", "film": "TiGe2", "fit": 1}, "method": "One abrupt interface between two stoichiometric slabs in vacuum, at 0 K, with the film strained to the substrate. Indices are on the axes of each space group's standard setting. Each crystal was relaxed beforehand in r²SCAN+rVV10 in VASP. The learned potential PET-MAD ranked its faces and endings, and with D3 chose the arrangement, and but for magnetic metals and some other magnets set the film's thinning and inner displacements and each slab's far face, which DFT holds as they are. r²SCAN+rVV10 in our DFT code (PAW, 480 eV, dipole correction) relaxed up to 6 Å on each side of the interface, and the same atoms of each slab alone, for up to three pairs of endings. The values are those of the pair with the highest work of separation less the cost of its two cuts, which is the potential's less what the bare slabs gain in DFT. Band edges are those of the unstrained bulk crystals in HSE06, plus any spin–orbit shift from r²SCAN in VASP, lined up by the atoms' potentials in each slab's middle, and followed to the interface along any field there.", "check_against_measurements": {"summary": "The barriers were compared with published measurements on 249 pairs, whatever face was measured and with a pair's two barriers related by its measured gap, and were 0.45 eV off for electrons and 0.53 for holes (root mean square), with the largest misses on wide gaps. Their differences between two substrates under one metal beat predicting none, though for electrons only narrowly without the gaps of over 5 eV, but those between two metals on one substrate didn't: they were 0.44 eV off against 0.38, though 70% of those measured at 0.2 eV or more had the right sign. The works were compared with those of 62 pairs, mostly from liquid drops on ceramics or glass and then raised by 28% (the median by which the solid metals' calculated surface energies exceed their liquids' measured surface tensions), and were 0.76 J/m² too high on average, most of all on nitrides, SiC and diamond, and their differences were worse than predicting none (1.04 against 0.54 J/m²). The dipole is unchecked. Where two metals' barriers were calculated to differ by 0.65 eV or more, the measured difference was typically a third of that, so a ranking of metals is the calculation's, and may not hold in real contacts. The 25 electron barriers that were calculated at 0.6 eV or less, with 1.5 eV or more for holes, were 0.5 eV too low on average. About a fifth of the library was added after this comparison: most of its magnets, ordered alloys and semimetals, every crystal of over 24 atoms, and those with Pr, Nd or a noble gas. Eleven electron barriers with those metals, seven of them Cr's, were then 0.77 eV off, or 0.43 without Cr on BN, which was 2.2 eV too low. Three more were stopped unfinished.", "properties": {"electron barrier": {"bar": "missed, with an error in a change of substrate of 0.63 eV, against a bar of 0.40 and 1.31 for predicting no change", "least_change_taken_as_resolved": "0.65 eV"}, "hole barrier": {"bar": "missed, with an error in a change of substrate of 0.80 eV, against a bar of 0.40 and 1.71 for predicting no change", "least_change_taken_as_resolved": "0.8 eV"}}, "failed": {"a barrier's change between two metals on one substrate": "an error of 0.44 eV, against a bar of 0.40 and 0.38 for predicting no change", "work of separation": "an error in a change of 1.04 J/m², against a bar of 0.45 and 0.54 for predicting no change"}}, "known_limit": "Against measurements of liquid metals on crystals with a gap, this method's works of separation did worse than predicting no change. They are those of ideal, clean faces, and can be many times the measured ones, above all on diamond, SiC and nitrides.", "warnings": ["Nothing tests how far the two crystals would react in time, or whether this interface could be grown. Other faces, endings or oxygen contents can give very different values."], "caution": "Some of these results are doubtful; see the notes after them.", "substrate": {"formula": "BaCu2S2", "space_group": "Pnma", "lattice_lengths_A": [9.189, 4.003, 10.32], "face": "(001)", "cells_in_the_ending": 1, "outer_planes_before_relaxing": "Cu, CuS at 0.7 Å, CuS at 1.6 Å, Cu at 2.3 Å", "on_the_relaxed_bare_face": "each element's outermost atom lies at a depth of 0.0 Å for Cu, 0.0 Å for S and 2.7 Å for Ba", "hse06_gap_eV": 2.03, "r2scan_rvv10_gap_without_spin_orbit_coupling_eV": 1.29, "spin_orbit_coupling_included": true, "bare_ionisation_energy_eV": 5.51, "bare_electron_affinity_eV": 3.47}, "film": {"formula": "TiGe2", "space_group": "Fddd", "lattice_lengths_A": [5.016, 8.589, 8.74], "face": "(111)", "cells_in_the_ending": 1, "outer_planes_before_relaxing": "Ge, Ge at 1.0 Å, Ti at 1.3 Å, Ti at 2.3 Å", "on_the_relaxed_bare_face": "each element's outermost atom lies at a depth of 0.0 Å for Ge and 1.1 Å for Ti", "note": "The lattice lengths are the unstrained crystal's, and the bare levels the strained film's.", "bare_work_function_eV": 4.46}, "fit": "3 cells of TiGe₂(111) on 2 of BaCu₂S₂(001), with [2-1-1] along [010], in 73.6 Å² and 154 atoms; the film is strained by +1.4% and −0.3% in the plane and +0.2% along its normal", "values": {"electron_barrier_eV": 1.45, "hole_barrier_eV": 0.58, "work_of_separation_J_per_m2": 1.5, "shortest_distance_across_A": 2.29, "interface_dipole_eV": -0.47}, "standard_errors": {"electron_barrier_eV": 0.2, "hole_barrier_eV": 0.2, "interface_dipole_eV": 0.2}, "definitions": {"electron_barrier_eV": "The substrate's conduction edge less the Fermi level.", "hole_barrier_eV": "The Fermi level less the substrate's valence edge.", "work_of_separation_J_per_m2": "The energy to part the interface into two relaxed slabs, with the film still strained.", "shortest_distance_across_A": "The shortest distance between an atom of the substrate and one of the film.", "interface_dipole_eV": "How far joining raises the film's levels against the substrate's, from where a common vacuum level puts them.", "standard_errors": "Rough allowances for tied endings, a field in a slab, charge in r²SCAN's bands or a semimetal's gap on the k-mesh. They aren't statistical, and leave out the method's own error."}, "search": ["the learned potential PET-MAD, with D3's dispersion, relaxed 48 placings of 3 pairs of endings, and has a work of separation of 1.57 J/m² for this one", "BaCu₂S₂ ends, before relaxing and in one cell of its face, in Cu, CuS at 0.7 Å, CuS at 1.6 Å, Cu at 2.3 Å", "TiGe₂ ends, before relaxing and in one cell of its face, in Ge, Ge at 1.0 Å, Ti at 1.3 Å, Ti at 2.3 Å"], "other_endings": ["in the same DFT with BaCu₂S₂ ending in BaS, Cu at 0.7 Å, CuS at 1.4 Å, CuS at 2.3 Å, which ranks 0.47 J/m² behind: electron barrier 1.60 eV, hole barrier 0.43 eV, dipole +1.54 eV and work of separation 1.01 J/m², with a bare ionisation energy of 3.34 eV for BaCu₂S₂ and Ge–Cu nearest across (its joined cell's furthest atom, of Cu, moved 2.23 Å; less sure, for charge in r²SCAN's own bands, a rearranged joined cell and a rearranged bare slab)", "in the same DFT with BaCu₂S₂ ending in BaS, BaS at 1.7 Å, Cu at 2.3 Å, CuS at 3.0 Å, which ranks 0.83 J/m² behind: electron barrier 1.38 eV, hole barrier 0.65 eV, dipole +1.99 eV and work of separation 0.68 J/m², with a bare ionisation energy of 3.13 eV for BaCu₂S₂ and Ge–S nearest across (its joined cell's furthest atom, of Ge, moved 1.05 Å; less sure, for charge in r²SCAN's own bands)"], "bonding": "shortest distance across 2.29 Å (Ge–Cu, the film's atom first); contacts within 1.17 times their covalent radii and 0.7 Å of both atoms' shortest: Ge–Cu 19.0 per nm² at 2.29–2.94 Å, Ge–S 2.7 per nm² at 2.30–2.43 Å, Ti–S 1.4 per nm² at 2.59 Å, Ti–Cu 8.2 per nm² at 2.63–3.06 Å", "structure": {"cell_A": [[-8.006, 0.0, 0.0], [-4.003, -9.189, 0.0], [0.0, 0.0, 50.4]], "symbols": "S Ba Ba S Cu Cu S S Cu Cu S Ba Ba S Cu Cu S S Cu Cu S Ba Ba S Cu Cu S S Cu Cu S Ba Ba S Cu Cu S S Cu Cu S Ba Ba S Cu Cu S S Cu Cu S Ba Ba S Cu Cu S S Cu Cu S Ba Ba S Cu Cu S S Cu Cu S Ba Ba S Cu Cu S S Cu Cu S Ba Ba S Cu Cu S S Cu Cu S Ba Ba S Cu Cu S S Cu Cu Ge Ge Ti Ti Ge Ge Ge Ge Ti Ti Ge Ge Ge Ge Ti Ti Ge Ge Ge Ge Ti Ti Ge Ge Ge Ge Ti Ti Ge Ge Ge Ge Ti Ti Ge Ge Ge Ge Ti Ti Ge Ge Ge Ge Ti Ti Ge Ge Ge Ge Ti Ti Ge Ge", "substrate_atoms": 100, "positions_from_the_learned_potential_A": [[-5.01, -0.06, 6.77], [-7.01, -6.97, 6.89], [-7.01, -2.09, 8.13], [-5.0, -4.68, 8.27], [-5.0, -8.68, 8.99], [-7.0, -5.29, 9.59], [-7.0, -7.67, 9.73], [-5.0, -1.44, 10.46], [-5.0, -3.83, 10.48], [-7.0, -0.57, 11.26], [-7.0, -4.39, 11.79], [-5.0, -6.94, 11.91], [-5.0, -2.39, 13.39], [-7.01, -9.01, 13.49], [-7.01, -5.11, 14.05], [-5.0, -8.44, 14.76], [-5.0, -6.04, 14.8], [-7.01, -3.15, 15.63], [-7.01, -0.75, 15.67], [-5.0, -4.08, 16.38], [-5.0, -0.18, 16.94], [-7.01, -6.8, 17.04], [-7.01, -2.21, 18.55], [-5.0, -4.77, 18.65], [-5.0, -8.68, 19.21], [-7.01, -5.35, 19.92], [-7.01, -7.74, 19.96], [-5.0, -1.44, 20.79], [-5.0, -3.84, 20.83], [-7.01, -0.51, 21.54], [-7.01, -4.42, 22.1], [-5.0, -6.98, 22.2], [-5.0, -2.39, 23.71], [-7.01, -9.01, 23.81], [-7.01, -5.11, 24.37], [-5.0, -8.44, 25.08], [-5.0, -6.04, 25.12], [-7.01, -3.15, 25.95], [-7.01, -0.75, 25.99], [-4.98, -3.95, 26.78], [-5.01, -0.21, 27.2], [-7.02, -6.6, 27.38], [-7.04, -2.34, 28.95], [-4.86, -4.75, 29.02], [-4.99, -8.46, 29.36], [-7.56, -6.29, 31.48], [-7.06, -7.91, 30.0], [-4.9, -1.5, 30.86], [-5.38, -4.85, 31.22], [-11.83, -8.99, 31.97], [-1.0, -0.06, 6.77], [-11.01, -6.97, 6.89], [-3.0, -2.09, 8.13], [-9.0, -4.68, 8.27], [-9.0, -8.68, 8.99], [-3.0, -5.29, 9.59], [-11.01, -7.67, 9.73], [-1.0, -1.44, 10.46], [-9.01, -3.83, 10.48], [-3.0, -0.57, 11.26], [-3.0, -4.39, 11.79], [-9.01, -6.94, 11.91], [-9.01, -2.39, 13.39], [-11.01, -9.01, 13.49], [-3.0, -5.11, 14.05], [-9.01, -8.44, 14.76], [-9.01, -6.04, 14.8], [-3.0, -3.15, 15.63], [-3.0, -0.75, 15.67], [-9.01, -4.08, 16.38], [-1.0, -0.18, 16.94], [-3.0, -6.8, 17.04], [-3.0, -2.21, 18.55], [-9.01, -4.77, 18.65], [-9.01, -8.68, 19.21], [-3.0, -5.35, 19.92], [-11.01, -7.74, 19.96], [-1.0, -1.44, 20.79], [-9.01, -3.84, 20.83], [-3.0, -0.51, 21.54], [-3.0, -4.42, 22.1], [-9.01, -6.98, 22.2], [-9.01, -2.39, 23.71], [-11.01, -9.01, 23.81], [-3.0, -5.11, 24.37], [-9.01, -8.44, 25.08], [-9.01, -6.04, 25.12], [-3.0, -3.15, 25.95], [-3.0, -0.75, 25.99], [-9.03, -4.07, 26.72], [-0.99, -0.18, 27.22], [-2.98, -6.75, 27.34], [-2.81, -2.22, 28.95], [-9.08, -4.78, 28.92], [-9.12, -8.7, 29.4], [-2.97, -5.47, 30.42], [-11.05, -7.84, 30.22], [-8.75, -1.96, 31.64], [-7.62, -3.94, 32.25], [-8.05, -8.94, 31.89], [-8.81, -9.02, 43.63], [-8.65, -6.42, 43.01], [-10.98, -7.59, 42.58], [-6.24, -1.5, 41.7], [-8.63, -8.62, 41.19], [-3.83, -8.7, 40.4], [-10.25, -6.61, 40.04], [-5.43, -0.52, 39.02], [-7.81, -7.66, 38.75], [-11.01, -7.67, 37.78], [-9.37, -5.68, 37.37], [-8.5, -8.73, 36.5], [-6.92, -0.45, 36.08], [-10.22, -6.63, 34.86], [-4.54, -7.71, 34.91], [-7.88, -7.57, 34.09], [-9.99, -8.92, 33.47], [-9.64, -5.41, 32.43], [-4.81, -5.95, 43.63], [-4.65, -3.36, 43.01], [-6.98, -4.53, 42.58], [-6.24, -7.63, 41.7], [-4.63, -5.56, 41.19], [-7.83, -5.63, 40.4], [-6.25, -3.55, 40.04], [-5.43, -6.65, 39.02], [-3.81, -4.59, 38.75], [-7.0, -4.59, 37.78], [-5.34, -2.61, 37.46], [-4.48, -5.65, 36.48], [-6.91, -6.62, 36.2], [-6.14, -3.63, 35.23], [-8.5, -4.64, 34.91], [-3.75, -4.6, 33.86], [-6.09, -5.71, 33.48], [-5.48, -2.84, 32.66], [-8.81, -2.89, 43.63], [-0.65, -0.3, 43.01], [-2.97, -1.47, 42.58], [-2.24, -4.57, 41.7], [-8.63, -2.5, 41.19], [-3.83, -2.57, 40.4], [-2.25, -0.49, 40.04], [-9.44, -3.58, 39.02], [-7.81, -1.53, 38.75], [-2.99, -1.54, 37.76], [-5.36, -8.75, 37.41], [-8.49, -2.56, 36.49], [-2.93, -3.58, 36.12], [-2.16, -0.54, 35.06], [-4.53, -1.6, 34.9], [-7.66, -1.7, 33.92], [-2.03, -2.73, 33.6], [-5.9, -8.3, 32.72]], "relaxed_positions_A": [[-5.01, -0.06, 6.77], [-7.01, -6.97, 6.89], [-7.01, -2.09, 8.13], [-5.0, -4.68, 8.27], [-5.0, -8.68, 8.99], [-7.0, -5.29, 9.59], [-7.0, -7.67, 9.73], [-5.0, -1.44, 10.46], [-5.0, -3.83, 10.48], [-7.0, -0.57, 11.26], [-7.0, -4.39, 11.79], [-5.0, -6.94, 11.91], [-5.0, -2.39, 13.39], [-7.01, -9.01, 13.49], [-7.01, -5.11, 14.05], [-5.0, -8.44, 14.76], [-5.0, -6.04, 14.8], [-7.01, -3.15, 15.63], [-7.01, -0.75, 15.67], [-5.0, -4.08, 16.38], [-5.0, -0.18, 16.94], [-7.01, -6.8, 17.04], [-7.01, -2.21, 18.55], [-5.0, -4.77, 18.65], [-5.0, -8.68, 19.21], [-7.01, -5.35, 19.92], [-7.01, -7.74, 19.96], [-5.0, -1.44, 20.79], [-5.0, -3.84, 20.83], [-7.01, -0.51, 21.54], [-7.01, -4.42, 22.1], [-5.0, -6.98, 22.2], [-5.0, -2.39, 23.71], [-7.01, -9.01, 23.81], [-7.01, -5.11, 24.37], [-5.0, -8.44, 25.08], [-5.0, -6.04, 25.12], [-7.01, -3.15, 25.95], [-7.01, -0.75, 25.99], [-4.99, -4.01, 26.74], [-5.01, -0.23, 27.22], [-7.03, -6.63, 27.38], [-7.06, -2.35, 28.94], [-4.91, -4.74, 29.03], [-5.04, -8.45, 29.4], [-7.64, -6.24, 31.58], [-7.1, -7.85, 30.08], [-4.92, -1.52, 30.87], [-5.34, -4.87, 31.29], [-11.8, -8.94, 32.02], [-1.0, -0.06, 6.77], [-11.01, -6.97, 6.89], [-3.0, -2.09, 8.13], [-9.0, -4.68, 8.27], [-9.0, -8.68, 8.99], [-3.0, -5.29, 9.59], [-11.01, -7.67, 9.73], [-1.0, -1.44, 10.46], [-9.01, -3.83, 10.48], [-3.0, -0.57, 11.26], [-3.0, -4.39, 11.79], [-9.01, -6.94, 11.91], [-9.01, -2.39, 13.39], [-11.01, -9.01, 13.49], [-3.0, -5.11, 14.05], [-9.01, -8.44, 14.76], [-9.01, -6.04, 14.8], [-3.0, -3.15, 15.63], [-3.0, -0.75, 15.67], [-9.01, -4.08, 16.38], [-1.0, -0.18, 16.94], [-3.0, -6.8, 17.04], [-3.0, -2.21, 18.55], [-9.01, -4.77, 18.65], [-9.01, -8.68, 19.21], [-3.0, -5.35, 19.92], [-11.01, -7.74, 19.96], [-1.0, -1.44, 20.79], [-9.01, -3.84, 20.83], [-3.0, -0.51, 21.54], [-3.0, -4.42, 22.1], [-9.01, -6.98, 22.2], [-9.01, -2.39, 23.71], [-11.01, -9.01, 23.81], [-3.0, -5.11, 24.37], [-9.01, -8.44, 25.08], [-9.01, -6.04, 25.12], [-3.0, -3.15, 25.95], [-3.0, -0.75, 25.99], [-9.04, -4.1, 26.69], [-1.01, -0.18, 27.26], [-2.99, -6.79, 27.32], [-2.85, -2.25, 28.93], [-9.1, -4.78, 28.9], [-9.12, -8.68, 29.42], [-2.99, -5.49, 30.27], [-11.06, -7.84, 30.22], [-8.82, -1.87, 31.65], [-7.69, -3.91, 32.31], [-7.98, -9.01, 31.89], [-8.73, -9.03, 43.66], [-8.57, -6.44, 43.04], [-10.9, -7.61, 42.61], [-6.16, -1.52, 41.73], [-8.55, -8.64, 41.22], [-3.74, -8.71, 40.43], [-10.17, -6.63, 40.08], [-5.35, -0.54, 39.06], [-7.73, -7.67, 38.78], [-10.96, -7.7, 37.82], [-9.32, -5.7, 37.36], [-8.48, -8.73, 36.53], [-6.86, -0.45, 36.09], [-10.16, -6.64, 34.7], [-4.49, -7.72, 34.91], [-7.81, -7.67, 34.14], [-9.95, -8.96, 33.46], [-9.79, -5.29, 32.34], [-4.73, -5.97, 43.66], [-4.57, -3.38, 43.04], [-6.89, -4.55, 42.61], [-6.16, -7.65, 41.73], [-4.54, -5.58, 41.22], [-7.75, -5.65, 40.43], [-6.17, -3.56, 40.08], [-5.35, -6.66, 39.06], [-3.73, -4.61, 38.78], [-6.93, -4.6, 37.8], [-5.28, -2.63, 37.46], [-4.39, -5.68, 36.49], [-6.83, -6.64, 36.23], [-6.1, -3.65, 35.23], [-8.45, -4.67, 34.92], [-3.78, -4.6, 33.91], [-6.08, -5.75, 33.52], [-5.54, -2.83, 32.67], [-8.73, -2.91, 43.66], [-0.56, -0.31, 43.04], [-2.89, -1.48, 42.61], [-2.15, -4.58, 41.73], [-8.55, -2.51, 41.22], [-3.74, -2.59, 40.43], [-2.16, -0.5, 40.08], [-9.35, -3.6, 39.06], [-7.73, -1.55, 38.78], [-2.92, -1.57, 37.76], [-5.3, -8.76, 37.4], [-8.45, -2.57, 36.51], [-2.85, -3.62, 36.15], [-2.08, -0.59, 35.06], [-4.46, -1.63, 34.87], [-7.65, -1.7, 33.95], [-2.0, -2.8, 33.56], [-5.87, -8.29, 32.73]], "largest_force_eV_per_A": 0.055}, "notes_on_the_results": {"warnings": ["Alone, the slab of BaCu₂S₂ has states deep in its gap, as a face that isn't fully reconstructed does. Its bare levels, the dipole and the work may therefore be far from a real surface's, and so may the line-up where the crystals hardly bond.", "The Fermi level has reached r²SCAN's own valence band, whose carriers hold it back, so the barriers are less sure. The edges are read just behind the relaxed atoms.", "The joined cell has rearranged, moving an atom of Cu in BaCu₂S₂ by 1.8 Å, and another search could end elsewhere.", "The crystals have begun to react or mix, and the values include that. These atoms have lost at least half of their shortest bonds to their own crystal, and are bonded to the other: 2 S of BaCu₂S₂ (from Cu to Ge)."]}, "run_times": ["structure search with the learned potential PET-MAD and D3 (154 atoms): 294 s on 16 vCPUs (AMD EPYC).", "r²SCAN+rVV10 potentials and edges of a bulk crystal in our DFT code (20 atoms): 8 s on 16 vCPUs (AMD EPYC).", "HSE06 band edges of a bulk crystal in our DFT code (20 atoms): 9 s on 60 vCPUs (AMD EPYC).", "r²SCAN+rVV10 relaxation of a slab in our DFT code, 7 runs (54 to 154 atoms): 69 to 630 s each on 16 vCPUs (AMD EPYC, Intel Xeon).", "r²SCAN+rVV10 single point of a slab in our DFT code, 3 runs (154 atoms): 258 to 432 s each on 60 vCPUs (Intel Xeon).", "r²SCAN+rVV10 single point of a slab in our DFT code, 4 runs (54 to 100 atoms): 32 to 364 s each on 16 vCPUs (AMD EPYC, Intel Xeon)."]}